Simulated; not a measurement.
{"material": "R-3m NaYS₂(10-14) on Pbam PbZrO₃(100)", "family": "junctions of semiconductors and insulators", "design": {"substrate": "PbZrO3", "film": "NaYS2", "fit": 1}, "method": "One abrupt interface between two stoichiometric slabs in vacuum, at 0 K, with the film strained to the substrate. Indices are on the axes of each space group's standard setting. Each crystal was relaxed beforehand in r²SCAN+rVV10 in VASP. The learned potential PET-MAD ranked its faces and endings, and with D3 chose the arrangement, and but for magnetic metals and some other magnets set the film's thinning and inner displacements and each slab's far face, which DFT holds as they are. r²SCAN+rVV10 in our DFT code (PAW, 480 eV, dipole correction) relaxed up to 6 Å on each side of the interface, and the same atoms of each slab alone, for up to three pairs of endings. The values are those of the pair with the highest work of separation less the cost of its two cuts, which is the potential's less what the bare slabs gain in DFT. Band edges are those of the unstrained bulk crystals in HSE06, plus any spin–orbit shift from r²SCAN in VASP, lined up by the atoms' potentials in each slab's middle, and followed to the interface along any field there.", "check_against_measurements": {"summary": "The valence offsets were compared with published measurements on 103 pairs, whatever face was measured, and the conduction offsets on 40, many of them derived from measured gaps. They were 0.91 and 0.93 eV off (root mean square). Half of the valence offsets were within 0.38 eV, but 19 missed by over 1 eV, and the worst by 3.9 eV. Sorted afterwards, those with a face that is said to be made neutral by a partly filled plane, or with a warning of a field, did no better than predicting no change, and those with a gap of over 6 eV were about 1.2 eV off. The work and the dipole are unchecked. About a fifth of the library was added after this comparison: most of its magnets, ordered alloys and semimetals, every crystal of over 24 atoms, and those with Pr, Nd or a noble gas.", "properties": {"valence offset": {"bar": "missed, with a mean error in a change of 0.92 eV, against a bar of 0.35 and 1.76 for predicting no change", "least_change_taken_as_resolved": "0.95 eV"}, "conduction offset": {"bar": "missed, with a mean error in a change of 0.70 eV, against a bar of 0.35 and 1.42 for predicting no change", "least_change_taken_as_resolved": "0.95 eV"}}}, "known_limit": "Our DFT code often warns that a k-mesh, which is shifted off Γ, lacks the crystal's symmetry. For 107 bulk crystals with that warning, the HSE06 gaps were within 0.1 eV of VASP's. Its effect on the slabs is untested.", "warnings": ["Only those faces of PbZrO₃ that have small cells were tried, so it may have one of lower energy.", "Nothing tests how far the two crystals would react in time, or whether this interface could be grown. Other faces, endings or oxygen contents can give very different values."], "caution": "Some of these results are doubtful; see the notes after them.", "substrate": {"formula": "PbZrO3", "space_group": "Pbam", "lattice_lengths_A": [5.88, 11.804, 8.193], "face": "(100)", "cells_in_the_ending": 1, "outer_planes_before_relaxing": "O₂, Pb₂Zr₂ at 0.4 Å, O₆ at 1.7 Å, O₂ at 1.9 Å (the cut goes through a plane of Pb₃Zr₄O₃, and leaves it partly filled, with Pb₂Zr₂O)", "on_the_relaxed_bare_face": "each element's outermost atom lies at a depth of 0.0 Å for O, 0.6 Å for Zr and 0.8 Å for Pb", "hse06_gap_eV": 3.53, "r2scan_rvv10_gap_without_spin_orbit_coupling_eV": 3.12, "spin_orbit_coupling_included": true, "bare_ionisation_energy_eV": 5.63, "bare_electron_affinity_eV": 2.1}, "film": {"formula": "NaYS2", "space_group": "R-3m", "lattice_lengths_A": [3.959, 3.959, 19.667], "face": "(10-14)", "cells_in_the_ending": 1, "outer_planes_before_relaxing": "NaYS₂, NaYS₂ at 2.9 Å", "on_the_relaxed_bare_face": "each element's outermost atom lies at a depth of 0.0 Å for S, 0.1 Å for Na and 0.3 Å for Y", "note": "The lattice lengths are the unstrained crystal's, and the bare levels the strained film's.", "hse06_gap_eV": 3.18, "r2scan_rvv10_gap_without_spin_orbit_coupling_eV": 2.63, "spin_orbit_coupling_included": true, "bare_ionisation_energy_eV": 5.77, "bare_electron_affinity_eV": 2.58}, "fit": "3 cells of NaYS₂(10-14) on 1 of PbZrO₃(100), with [20-2-1] along [001], in 96.7 Å² and 224 atoms; the film is strained by +2.5% and −0.6% in the plane and −0.3% along its normal", "values": {"valence_offset_eV": -0.3, "conduction_offset_eV": -0.65, "work_of_separation_J_per_m2": 0.73, "shortest_distance_across_A": 2.15, "interface_dipole_eV": -0.16, "alignment": "staggered (type II), with the lower conduction edge in NaYS₂ and the higher valence edge in PbZrO₃"}, "standard_errors": {"work_of_separation_J_per_m2": 0.01, "valence_offset_eV": 0.05, "conduction_offset_eV": 0.05, "interface_dipole_eV": 0.09, "shortest_distance_across_A": 0.01}, "definitions": {"valence_offset_eV": "The film's valence edge less the substrate's.", "conduction_offset_eV": "The film's conduction edge less the substrate's.", "work_of_separation_J_per_m2": "The energy to part the interface into two relaxed slabs, with the film still strained.", "shortest_distance_across_A": "The shortest distance between an atom of the substrate and one of the film.", "interface_dipole_eV": "How far joining raises the film's levels against the substrate's, from where a common vacuum level puts them.", "standard_errors": "Rough allowances for tied endings, a field in a slab, charge in r²SCAN's bands or a semimetal's gap on the k-mesh. They aren't statistical, and leave out the method's own error."}, "search": ["the learned potential PET-MAD, with D3's dispersion, relaxed 32 placings of 2 pairs of endings, and has a work of separation of 0.78 J/m² for this one", "PbZrO₃ ends, before relaxing and in one cell of its face, in O₂, Pb₂Zr₂ at 0.4 Å, O₆ at 1.7 Å, O₂ at 1.9 Å (the cut goes through a plane of Pb₃Zr₄O₃, and leaves it partly filled, with Pb₂Zr₂O)", "NaYS₂ ends, before relaxing and in one cell of its face, in NaYS₂, NaYS₂ at 2.9 Å"], "other_endings": ["in the same DFT with PbZrO₃ ending in PbO₂, PbZr₂ at 0.4 Å, O₆ at 1.7 Å, O₂ at 1.9 Å (the cut goes through a plane of Pb₂Zr₄O₂, and leaves it partly filled, with PbZr₂O₂), which ranks 0.01 J/m² behind: valence offset −0.20 eV, conduction offset −0.55 eV, dipole +0.03 eV and work of separation 0.72 J/m², with a bare ionisation energy of 5.54 eV for PbZrO₃ and Y–O nearest across (its joined cell's furthest atom, of O, moved 0.73 Å)", "another pair of endings ties with the first, in this ranking or in the potential's alone, so its values could have come first"], "bonding": "shortest distance across 2.15 Å (Y–O, the film's atom first); contacts within 1.17 times their covalent radii and 0.7 Å of both atoms' shortest: Y–O 1.0 per nm² at 2.15 Å, Na–O 1.0 per nm² at 2.28 Å, S–Zr 2.1 per nm² at 2.83–3.05 Å, Na–Pb 1.0 per nm² at 3.30 Å, Y–Pb 1.0 per nm² at 3.34 Å", "structure": {"cell_A": [[8.193, 0.0, 0.0], [0.0, 11.804, 0.0], [0.0, 0.0, 53.76]], "symbols": "O O Zr Zr Pb Pb O O O O O O O O O Pb Pb O Zr Zr Zr Zr O Pb Pb O O O O O O O O O O Pb Pb O Zr Zr Zr Zr O Pb Pb O O O O O O O O O O Pb Pb O Zr Zr Zr Zr O Pb Pb O O O O O O O O O O Pb Pb O Zr Zr Zr Zr O Pb Pb O O O O O O O O O O Pb Pb O Zr Zr Zr Zr O Pb Pb O O O O O O O O O O Pb Pb O Zr Zr Zr Zr O Pb Pb O O O O O O O O O Pb Pb Zr Zr O O S Na Y S S Na Y S S Na Y S S Na Y S S Na Y S S Na Y S S Na Y S S Na Y S S Na Y S S Na Y S S Na Y S S Na Y S S Na Y S S Na Y S S Na Y S S Na Y S S Na Y S S Na Y S S Na Y S S Na Y S S Na Y S", "substrate_atoms": 140, "positions_from_the_learned_potential_A": [[0.01, 1.43, 6.68], [4.1, 1.38, 6.74], [2.07, 1.3, 7.29], [6.13, 1.26, 7.28], [8.16, 4.05, 7.44], [4.18, 4.57, 7.5], [1.9, 2.95, 8.3], [6.3, 2.93, 8.26], [5.84, 5.67, 8.46], [2.52, 5.72, 8.48], [6.1, 11.78, 8.66], [2.06, 11.71, 8.57], [6.6, 8.8, 8.76], [1.73, 8.58, 8.99], [0.02, 4.57, 9.65], [3.66, 7.38, 9.63], [8.13, 7.49, 8.14], [4.12, 3.99, 9.88], [6.16, 10.19, 10.04], [1.99, 10.26, 10.06], [6.13, 4.52, 10.13], [2.07, 4.44, 10.1], [4.07, 9.98, 10.22], [8.17, 1.46, 10.38], [4.15, 1.39, 10.42], [8.19, 10.74, 10.49], [6.38, 2.8, 11.32], [1.81, 2.85, 11.37], [2.43, 0.03, 11.53], [5.75, 0.02, 11.55], [2.3, 5.98, 11.41], [5.98, 5.85, 11.59], [1.86, 9.05, 11.82], [6.35, 9.03, 11.79], [0.0, 1.11, 12.71], [4.1, 10.35, 12.73], [0.0, 10.28, 12.77], [4.1, 1.86, 12.86], [2.05, 7.37, 12.96], [6.14, 7.37, 12.96], [2.05, 1.47, 13.06], [6.14, 1.47, 13.06], [4.1, 7.76, 13.16], [0.0, 4.38, 13.25], [4.1, 4.45, 13.29], [0.0, 7.01, 13.3], [1.79, 3.09, 14.3], [6.41, 3.09, 14.3], [5.75, 5.9, 14.48], [2.44, 5.9, 14.48], [5.96, 0.0, 14.48], [2.23, 0.0, 14.48], [6.41, 8.72, 14.66], [1.79, 8.72, 14.66], [0.0, 4.79, 15.65], [4.1, 7.35, 15.67], [0.0, 7.42, 15.71], [4.1, 4.04, 15.8], [6.14, 10.34, 15.9], [2.05, 10.34, 15.9], [6.14, 4.43, 16.0], [2.05, 4.43, 16.0], [4.1, 9.95, 16.1], [0.0, 1.52, 16.19], [4.1, 1.45, 16.23], [0.0, 10.69, 16.24], [6.41, 2.82, 17.24], [1.79, 2.82, 17.24], [2.44, 0.0, 17.42], [5.75, 0.0, 17.42], [2.23, 5.9, 17.42], [5.96, 5.9, 17.42], [1.79, 8.99, 17.6], [6.41, 8.99, 17.6], [0.0, 1.11, 18.59], [4.1, 10.35, 18.61], [0.0, 10.28, 18.65], [4.1, 1.86, 18.74], [2.05, 7.37, 18.84], [6.14, 7.37, 18.84], [2.05, 1.47, 18.94], [6.14, 1.47, 18.94], [4.1, 7.76, 19.04], [0.0, 4.38, 19.13], [4.1, 4.45, 19.17], [0.0, 7.01, 19.18], [1.79, 3.09, 20.18], [6.41, 3.09, 20.18], [5.75, 5.9, 20.36], [2.44, 5.9, 20.36], [5.96, 0.0, 20.36], [2.23, 0.0, 20.36], [6.41, 8.72, 20.54], [1.79, 8.72, 20.54], [0.0, 4.79, 21.54], [4.1, 7.35, 21.55], [0.0, 7.42, 21.59], [4.1, 4.04, 21.68], [6.14, 10.34, 21.78], [2.05, 10.34, 21.78], [6.14, 4.43, 21.88], [2.05, 4.43, 21.88], [4.1, 9.95, 21.98], [0.03, 1.52, 22.11], [4.16, 1.45, 22.16], [8.19, 10.64, 22.11], [6.37, 2.77, 23.05], [1.73, 2.91, 23.22], [2.45, 0.01, 23.27], [5.77, 11.79, 23.29], [2.19, 5.97, 23.23], [5.92, 5.81, 23.41], [1.86, 9.05, 23.51], [6.32, 8.98, 23.46], [0.02, 1.06, 24.4], [4.06, 10.39, 24.41], [0.02, 10.28, 24.5], [4.14, 1.77, 24.64], [2.09, 7.34, 24.66], [6.15, 7.38, 24.74], [2.07, 1.53, 24.88], [6.21, 1.46, 24.85], [4.07, 7.75, 24.98], [0.26, 4.31, 25.36], [4.65, 4.38, 25.27], [8.19, 7.37, 25.02], [1.62, 2.88, 26.2], [6.45, 3.15, 25.89], [5.77, 6.06, 26.33], [2.11, 6.17, 26.37], [6.12, 11.79, 26.29], [2.13, 11.74, 26.21], [6.21, 8.78, 26.49], [1.86, 8.83, 26.52], [4.08, 7.3, 27.29], [0.29, 7.39, 27.3], [6.1, 10.38, 27.58], [2.1, 10.47, 27.62], [4.09, 10.18, 28.03], [8.17, 10.17, 28.14], [2.43, 8.03, 47.08], [0.26, 10.0, 46.98], [4.22, 10.0, 46.81], [6.17, 8.03, 46.91], [4.41, 10.0, 44.17], [2.21, 8.03, 44.19], [6.35, 8.03, 44.19], [0.05, 10.0, 44.11], [6.41, 8.03, 41.43], [4.23, 10.0, 41.36], [0.13, 10.0, 41.37], [2.05, 8.04, 41.31], [0.22, 10.0, 38.62], [6.24, 8.03, 38.56], [2.14, 8.03, 38.56], [4.06, 10.01, 38.5], [2.23, 8.03, 35.82], [0.06, 10.0, 35.76], [4.16, 10.0, 35.76], [6.07, 8.04, 35.7], [4.23, 10.01, 33.03], [2.06, 8.05, 32.97], [6.15, 8.05, 32.97], [8.06, 10.02, 33.01], [6.27, 8.05, 30.2], [4.0, 5.97, 30.29], [0.04, 6.05, 30.33], [1.91, 8.05, 30.08], [2.43, 0.16, 47.08], [0.26, 2.13, 46.98], [4.22, 2.13, 46.81], [6.17, 0.16, 46.91], [4.41, 2.13, 44.17], [2.21, 0.16, 44.19], [6.35, 0.16, 44.19], [0.05, 2.13, 44.11], [6.41, 0.16, 41.43], [4.23, 2.13, 41.36], [0.13, 2.13, 41.37], [2.05, 0.17, 41.31], [0.22, 2.13, 38.62], [6.24, 0.16, 38.56], [2.14, 0.16, 38.56], [4.06, 2.14, 38.5], [2.23, 0.16, 35.82], [0.06, 2.13, 35.76], [4.16, 2.13, 35.76], [6.07, 0.17, 35.7], [4.24, 2.13, 32.99], [2.07, 0.17, 32.93], [6.14, 0.17, 32.94], [8.08, 2.11, 32.82], [6.26, 0.16, 30.12], [4.04, 9.97, 30.31], [0.04, 9.99, 30.31], [1.92, 0.17, 29.98], [2.43, 4.09, 47.08], [0.26, 6.06, 46.98], [4.22, 6.06, 46.81], [6.17, 4.09, 46.91], [4.41, 6.06, 44.17], [2.21, 4.1, 44.19], [6.35, 4.1, 44.19], [0.05, 6.06, 44.11], [6.41, 4.09, 41.43], [4.23, 6.07, 41.36], [0.13, 6.07, 41.37], [2.05, 4.11, 41.31], [0.22, 6.06, 38.62], [6.24, 4.1, 38.56], [2.14, 4.1, 38.56], [4.06, 6.07, 38.5], [2.23, 4.09, 35.82], [0.06, 6.07, 35.76], [4.16, 6.07, 35.76], [6.07, 4.11, 35.7], [4.25, 6.07, 33.03], [2.07, 4.08, 32.92], [6.14, 4.09, 32.94], [8.07, 6.07, 32.95], [6.3, 4.12, 30.19], [4.02, 2.17, 30.01], [0.04, 2.18, 30.15], [1.84, 4.12, 30.03]], "relaxed_positions_A": [[0.01, 1.43, 6.68], [4.1, 1.38, 6.74], [2.07, 1.3, 7.29], [6.13, 1.26, 7.28], [8.16, 4.05, 7.44], [4.18, 4.57, 7.5], [1.9, 2.95, 8.3], [6.3, 2.93, 8.26], [5.84, 5.67, 8.46], [2.52, 5.72, 8.48], [6.1, 11.78, 8.66], [2.06, 11.71, 8.57], [6.6, 8.8, 8.76], [1.73, 8.58, 8.99], [0.02, 4.57, 9.65], [3.66, 7.38, 9.63], [8.13, 7.49, 8.14], [4.12, 3.99, 9.88], [6.16, 10.19, 10.04], [1.99, 10.26, 10.06], [6.13, 4.52, 10.13], [2.07, 4.44, 10.1], [4.07, 9.98, 10.22], [8.17, 1.46, 10.38], [4.15, 1.39, 10.42], [8.19, 10.74, 10.49], [6.38, 2.8, 11.32], [1.81, 2.85, 11.37], [2.43, 0.03, 11.53], [5.75, 0.02, 11.55], [2.3, 5.98, 11.41], [5.98, 5.85, 11.59], [1.86, 9.05, 11.82], [6.35, 9.03, 11.79], [0.0, 1.11, 12.71], [4.1, 10.35, 12.73], [0.0, 10.28, 12.77], [4.1, 1.86, 12.86], [2.05, 7.37, 12.96], [6.14, 7.37, 12.96], [2.05, 1.47, 13.06], [6.14, 1.47, 13.06], [4.1, 7.76, 13.16], [0.0, 4.38, 13.25], [4.1, 4.45, 13.29], [0.0, 7.01, 13.3], [1.79, 3.09, 14.3], [6.41, 3.09, 14.3], [5.75, 5.9, 14.48], [2.44, 5.9, 14.48], [5.96, 0.0, 14.48], [2.23, 0.0, 14.48], [6.41, 8.72, 14.66], [1.79, 8.72, 14.66], [0.0, 4.79, 15.65], [4.1, 7.35, 15.67], [0.0, 7.42, 15.71], [4.1, 4.04, 15.8], [6.14, 10.34, 15.9], [2.05, 10.34, 15.9], [6.14, 4.43, 16.0], [2.05, 4.43, 16.0], [4.1, 9.95, 16.1], [0.0, 1.52, 16.19], [4.1, 1.45, 16.23], [0.0, 10.69, 16.24], [6.41, 2.82, 17.24], [1.79, 2.82, 17.24], [2.44, 0.0, 17.42], [5.75, 0.0, 17.42], [2.23, 5.9, 17.42], [5.96, 5.9, 17.42], [1.79, 8.99, 17.6], [6.41, 8.99, 17.6], [0.0, 1.11, 18.59], [4.1, 10.35, 18.61], [0.0, 10.28, 18.65], [4.1, 1.86, 18.74], [2.05, 7.37, 18.84], [6.14, 7.37, 18.84], [2.05, 1.47, 18.94], [6.14, 1.47, 18.94], [4.1, 7.76, 19.04], [0.0, 4.38, 19.13], [4.1, 4.45, 19.17], [0.0, 7.01, 19.18], [1.79, 3.09, 20.18], [6.41, 3.09, 20.18], [5.75, 5.9, 20.36], [2.44, 5.9, 20.36], [5.96, 0.0, 20.36], [2.23, 0.0, 20.36], [6.41, 8.72, 20.54], [1.79, 8.72, 20.54], [0.0, 4.79, 21.54], [4.1, 7.35, 21.55], [0.0, 7.42, 21.59], [4.1, 4.04, 21.68], [6.14, 10.34, 21.78], [2.05, 10.34, 21.78], [6.14, 4.43, 21.88], [2.05, 4.43, 21.88], [4.1, 9.95, 21.98], [0.03, 1.52, 22.1], [4.16, 1.43, 22.15], [8.19, 10.63, 22.14], [6.39, 2.78, 23.06], [1.69, 2.93, 23.25], [2.44, 0.03, 23.26], [5.77, 11.8, 23.29], [2.2, 5.99, 23.21], [5.91, 5.81, 23.42], [1.87, 9.07, 23.54], [6.31, 8.99, 23.49], [0.01, 1.04, 24.41], [4.07, 10.38, 24.41], [0.01, 10.29, 24.51], [4.13, 1.8, 24.63], [2.1, 7.35, 24.64], [6.16, 7.38, 24.74], [2.08, 1.52, 24.88], [6.21, 1.46, 24.84], [4.07, 7.77, 24.97], [0.27, 4.25, 25.22], [4.66, 4.39, 25.25], [8.2, 7.38, 25.04], [1.58, 2.86, 26.2], [6.46, 3.17, 25.86], [5.76, 6.07, 26.32], [2.14, 6.17, 26.35], [6.11, 11.8, 26.29], [2.15, 11.71, 26.19], [6.18, 8.8, 26.49], [1.85, 8.83, 26.58], [4.11, 7.32, 27.28], [0.35, 7.29, 27.28], [6.09, 10.39, 27.58], [2.09, 10.48, 27.63], [4.08, 10.2, 28.07], [8.15, 10.2, 28.18], [2.42, 8.04, 47.14], [0.25, 10.01, 47.03], [4.21, 10.01, 46.87], [6.16, 8.04, 46.97], [4.4, 10.01, 44.23], [2.2, 8.04, 44.25], [6.34, 8.04, 44.24], [0.04, 10.01, 44.16], [6.4, 8.04, 41.48], [4.22, 10.01, 41.42], [0.12, 10.01, 41.42], [2.04, 8.05, 41.36], [0.21, 10.01, 38.67], [6.23, 8.05, 38.61], [2.13, 8.04, 38.61], [4.05, 10.02, 38.55], [2.22, 8.04, 35.87], [0.05, 10.01, 35.81], [4.14, 10.01, 35.81], [6.06, 8.05, 35.75], [4.22, 10.02, 33.09], [2.05, 8.06, 33.01], [6.14, 8.06, 33.01], [8.04, 10.04, 33.05], [6.26, 8.06, 30.27], [3.99, 6.01, 30.31], [0.03, 6.07, 30.37], [1.89, 8.05, 30.16], [2.42, 0.17, 47.14], [0.25, 2.14, 47.03], [4.21, 2.14, 46.87], [6.16, 0.17, 46.97], [4.4, 2.14, 44.23], [2.2, 0.17, 44.25], [6.34, 0.17, 44.24], [0.04, 2.14, 44.16], [6.4, 0.17, 41.48], [4.22, 2.14, 41.42], [0.12, 2.14, 41.42], [2.04, 0.18, 41.36], [0.21, 2.14, 38.67], [6.23, 0.18, 38.61], [2.13, 0.17, 38.61], [4.05, 2.15, 38.55], [2.22, 0.17, 35.87], [0.05, 2.14, 35.81], [4.14, 2.14, 35.81], [6.06, 0.18, 35.75], [4.23, 2.14, 33.05], [2.06, 0.18, 32.97], [6.13, 0.18, 32.98], [8.07, 2.13, 32.88], [6.24, 0.18, 30.19], [4.04, 9.97, 30.34], [0.03, 10.01, 30.33], [1.91, 0.18, 30.02], [2.42, 4.11, 47.14], [0.25, 6.07, 47.03], [4.21, 6.07, 46.87], [6.16, 4.11, 46.97], [4.4, 6.07, 44.23], [2.2, 4.11, 44.25], [6.34, 4.11, 44.24], [0.04, 6.08, 44.16], [6.4, 4.11, 41.48], [4.22, 6.08, 41.42], [0.12, 6.08, 41.42], [2.04, 4.12, 41.36], [0.21, 6.07, 38.67], [6.23, 4.11, 38.61], [2.13, 4.11, 38.61], [4.05, 6.08, 38.55], [2.22, 4.11, 35.87], [0.05, 6.08, 35.81], [4.14, 6.08, 35.81], [6.06, 4.12, 35.75], [4.23, 6.08, 33.08], [2.06, 4.09, 32.97], [6.13, 4.1, 32.98], [8.06, 6.08, 33.01], [6.29, 4.13, 30.24], [4.02, 2.17, 30.02], [0.03, 2.18, 30.2], [1.83, 4.13, 30.1]], "largest_force_eV_per_A": 0.071}, "notes_on_the_results": {"warnings": ["PbZrO₃'s bare levels, and so the dipole, are those of its partly filled plane, and may be far from a real surface's. So may the line-up, where the crystals hardly bond."]}, "run_times": ["structure search with the learned potential PET-MAD and D3 (224 atoms): 614 s on 16 vCPUs (Intel Xeon).", "r²SCAN+rVV10 potentials and edges of a bulk crystal in our DFT code, 2 runs (4 to 40 atoms): 6 to 16 s each on 16 vCPUs (AMD EPYC, Intel Xeon).", "HSE06 band edges of a bulk crystal in our DFT code (40 atoms): 50 s on 60 vCPUs (AMD EPYC).", "HSE06 band edges of a bulk crystal in our DFT code (4 atoms): 6 s on 16 vCPUs (AMD EPYC).", "r²SCAN+rVV10 relaxation of a slab in our DFT code, 5 runs (84 to 224 atoms): 50 to 1,237 s each on 16 vCPUs (AMD EPYC, Intel Xeon).", "r²SCAN+rVV10 single point of a slab in our DFT code, 5 runs (84 to 224 atoms): 60 to 623 s each on 16 vCPUs (Intel Xeon)."]}